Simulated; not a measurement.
{"series": "Adsorption of water and the alcohols, ROH, on Ge(111), with one H on each top Ge atom", "what_changes": "the group R", "about": "These values are gathered from the members' own records, and the series may have further members that aren't given here. A pair of members is compared in the methods that have both. The methods disagree on it if two put it in opposite orders, each by more than any stated margin, and it's otherwise too close to tell if one is within that margin. Signs are counted likewise. A percentage is null where the mean size is within the margin. Agreement between methods doesn't show that they're right.", "quantities": [{"quantity": "adsorption energy, in eV", "methods_and_checks": ["Plane-wave PAW DFT, with one adsorbate in a periodic slab's cell. A learned potential proposed the poses, r²SCAN+rVV10 relaxed the best, and the other functionals took its lowest structure, which they relaxed again on metals and left as it was elsewhere, so another form may be lower in them. Each value is for the lowest structure found in which the adsorbate stays whole, counted from the clean slab and the free adsorbate, and is negative for binding. A member that reacted in every start, or in effect in its lowest structure, is missing. Reactions weren't searched for and no barrier was calculated, so a member with no remark on a lower product may be only metastable too. Members can also differ in their cell, as each one's coverage shows, and unlike surfaces in their slab's thickness and in how fully they're ended."], "members": [{"member": "H2O", "note": "0.8 per nm²; no bond to the surface; its class is unchecked against measurements", "r²SCAN+rVV10": -0.13, "rev-vdW-DF2": -0.09, "RPBE-D3": -0.1, "HSE06-D3": -0.11, "ωB97M-V": -0.13}, {"member": "MeOH", "note": "0.8 per nm²; no bond to the surface; its class is unchecked against measurements", "r²SCAN+rVV10": -0.21, "rev-vdW-DF2": -0.17, "RPBE-D3": -0.18, "HSE06-D3": -0.21, "ωB97M-V": -0.22}, {"member": "EtOH", "note": "0.8 per nm²; no bond to the surface; its class is unchecked against measurements", "r²SCAN+rVV10": -0.23, "rev-vdW-DF2": -0.2, "RPBE-D3": -0.22, "HSE06-D3": -0.26, "ωB97M-V": -0.26}], "agreement": {"margin": 0.05, "all methods": {"on_each_member's_sign": {"agree": 3, "disagree": 0}, "on_each_pair's_order": {"agree": 2, "disagree": 0, "too_close_to_tell": 1}}, "rev-vdW-DF2 against r²SCAN+rVV10": {"on_each_member's_sign": {"agree": 3, "disagree": 0}, "on_each_pair's_order": {"agree": 2, "disagree": 0, "too_close_to_tell": 1}, "mean_difference": 0.0367, "mean_absolute_difference_as_percent_of_the_mean_size": 19.3, "mean_absolute_difference_in_changes_between_members_as_percent_of_their_mean_size": 10.0}, "RPBE-D3 against r²SCAN+rVV10": {"on_each_member's_sign": {"agree": 3, "disagree": 0}, "on_each_pair's_order": {"agree": 2, "disagree": 0, "too_close_to_tell": 1}, "mean_difference": 0.0233, "mean_absolute_difference_as_percent_of_the_mean_size": 12.3, "mean_absolute_difference_in_changes_between_members_as_percent_of_their_mean_size": 20.0}, "HSE06-D3 against r²SCAN+rVV10": {"on_each_member's_sign": {"agree": 3, "disagree": 0}, "on_each_pair's_order": {"agree": 2, "disagree": 0, "too_close_to_tell": 1}, "mean_difference": -0.00333, "mean_absolute_difference_as_percent_of_the_mean_size": 8.8, "mean_absolute_difference_in_changes_between_members_as_percent_of_their_mean_size": 50.0}, "ωB97M-V against r²SCAN+rVV10": {"on_each_member's_sign": {"agree": 3, "disagree": 0}, "on_each_pair's_order": {"agree": 2, "disagree": 0, "too_close_to_tell": 1}, "mean_difference": -0.0133, "mean_absolute_difference_as_percent_of_the_mean_size": 7.0, "mean_absolute_difference_in_changes_between_members_as_percent_of_their_mean_size": 30.0}}}]}